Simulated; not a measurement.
{"formula": "FrK5Br6", "space_group": "C2/m", "property": "Bader charges", "method": {"name": "r²SCAN+rVV10, with Bader's analysis of the density", "program": "our DFT code", "known_error": "In our tests on over 100 crystals, our DFT code's and VASP's mean charges of an element differed by 0.01 e in the median, and by about 0.3 e at most, in perchlorates, where our DFT code's match a calculation with all the electrons."}, "notes": ["A Bader charge is not an oxidation state: in a salt it's usually smaller, and in an alloy it also counts how the atoms share the space.", "Our own script averages the atoms' charges, and gives any maximum of the density on a bond between two like atoms of a non-metal or metalloid to those atoms.", "The values leave out spin–orbit coupling.", "The remaining notes are on the crystal's structure and ground state.", "Nearly all the compounds of Fr from which the hull is built are copies of like elements' compounds, so a missing competing phase is likelier than usual.", "The gap of a halide in r²SCAN+rVV10 is typically 25 to 35% too narrow, by our tests.", "With spin–orbit coupling a gap in r²SCAN+rVV10 is usually too narrow, so it needn't be nearer the real one than the gap without."], "structure": {"cell": {"a": 8.218, "b": 14.209, "c": 8.194, "beta": 109.66}, "sites": [["Fr", "2a", 0, 0, 0], ["K", "2d", 0, 0.5, 0.5], ["K", "4g", 0, 0.3321, 0], ["K", "4h", 0, 0.1615, 0.5], ["Br", "4i", 0.2671, 0, 0.739], ["Br", "8j", 0.2347, 0.3226, 0.7386]], "relaxed_in": "r²SCAN+rVV10", "starting_structure": "a guess, made by putting other elements into another crystal's structure, with its cell estimated from like compounds, by learned potentials and a fit to DFT's volumes"}, "values": {"mean_charges_e": {"Fr": 0.82, "K": 0.84, "Br": -0.84}, "mean_basin_volumes_Å3": {"Fr": 43.5, "K": 22.6, "Br": 48.5}}, "ground_state": {"method": "r²SCAN+rVV10", "program": "our DFT code", "energy_above_hull_meV_per_atom": 27, "magnetic_order": "none"}, "run_times": {"this_property": ["Our DFT code, r²SCAN+rVV10 single point with Bader charges (12 atoms, 100 k-points): 26 s on 16 vCPUs (Intel Xeon)."]}}